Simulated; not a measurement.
{"material": "I-42d ZnSnAs₂(110) on I-42d ZnSnP₂(110)", "family": "junctions of semiconductors and insulators", "design": {"substrate": "ZnSnP2", "film": "ZnSnAs2", "fit": 1}, "method": "One abrupt interface between two stoichiometric slabs in vacuum, at 0 K, with the film strained to the substrate. Indices are on the axes of each space group's standard setting. Each crystal was relaxed beforehand in r²SCAN+rVV10 in VASP. The learned potential PET-MAD ranked its faces and endings, and with D3 chose the arrangement, and but for magnetic metals and some other magnets set the film's thinning and inner displacements and each slab's far face, which DFT holds as they are. r²SCAN+rVV10 in our DFT code (PAW, 480 eV, dipole correction) relaxed up to 6 Å on each side of the interface, and the same atoms of each slab alone, for up to three pairs of endings. The values are those of the pair with the highest work of separation less the cost of its two cuts, which is the potential's less what the bare slabs gain in DFT. Band edges are those of the unstrained bulk crystals in HSE06, plus any spin–orbit shift from r²SCAN in VASP, lined up by the atoms' potentials in each slab's middle, and followed to the interface along any field there.", "check_against_measurements": {"summary": "The valence offsets were compared with published measurements on 103 pairs, whatever face was measured, and the conduction offsets on 40, many of them derived from measured gaps. They were 0.91 and 0.93 eV off (root mean square). Half of the valence offsets were within 0.38 eV, but 19 missed by over 1 eV, and the worst by 3.9 eV. Sorted afterwards, those with a face that is said to be made neutral by a partly filled plane, or with a warning of a field, did no better than predicting no change, and those with a gap of over 6 eV were about 1.2 eV off. The work and the dipole are unchecked. About a fifth of the library was added after this comparison: most of its magnets, ordered alloys and semimetals, every crystal of over 24 atoms, and those with Pr, Nd or a noble gas.", "properties": {"valence offset": {"bar": "missed, with a mean error in a change of 0.92 eV, against a bar of 0.35 and 1.76 for predicting no change", "least_change_taken_as_resolved": "0.95 eV"}, "conduction offset": {"bar": "missed, with a mean error in a change of 0.70 eV, against a bar of 0.35 and 1.42 for predicting no change", "least_change_taken_as_resolved": "0.95 eV"}}}, "known_limit": "Our DFT code often warns that a k-mesh, which is shifted off Γ, lacks the crystal's symmetry. For 107 bulk crystals with that warning, the HSE06 gaps were within 0.1 eV of VASP's. Its effect on the slabs is untested.", "warnings": ["Nothing tests how far the two crystals would react in time, or whether this interface could be grown. Other faces, endings or oxygen contents can give very different values."], "substrate": {"formula": "ZnSnP2", "space_group": "I-42d", "lattice_lengths_A": [5.631, 5.631, 11.285], "face": "(110)", "cells_in_the_ending": 1, "outer_planes_before_relaxing": "ZnSnP₂, ZnSnP₂ at 2.1 Å", "on_the_relaxed_bare_face": "each element's outermost atom lies at a depth of 0.0 Å for P, 0.7 Å for Sn and 0.7 Å for Zn", "hse06_gap_eV": 1.72, "r2scan_rvv10_gap_without_spin_orbit_coupling_eV": 1.29, "spin_orbit_coupling_included": true, "bare_ionisation_energy_eV": 5.62, "bare_electron_affinity_eV": 3.9}, "film": {"formula": "ZnSnAs2", "space_group": "I-42d", "lattice_lengths_A": [5.851, 5.851, 11.709], "face": "(110)", "cells_in_the_ending": 1, "outer_planes_before_relaxing": "ZnSnAs₂, ZnSnAs₂ at 2.2 Å", "on_the_relaxed_bare_face": "each element's outermost atom lies at a depth of 0.0 Å for As, 0.8 Å for Sn and 0.8 Å for Zn", "note": "The lattice lengths are the unstrained crystal's, and the bare levels the strained film's.", "hse06_gap_eV": 0.64, "r2scan_rvv10_gap_without_spin_orbit_coupling_eV": 0.35, "spin_orbit_coupling_included": true, "bare_ionisation_energy_eV": 5.05, "bare_electron_affinity_eV": 4.4}, "fit": "1 cell of ZnSnAs₂(110) on 1 of ZnSnP₂(110), with [1-11] along [1-11], in 44.9 Å² and 92 atoms; the film is strained by −3.6% and −3.8% in the plane and +2.8% along its normal", "values": {"valence_offset_eV": 0.47, "conduction_offset_eV": -0.61, "work_of_separation_J_per_m2": 1.77, "shortest_distance_across_A": 2.34, "interface_dipole_eV": -0.1, "alignment": "straddling (type I), with the lower conduction edge in ZnSnAs₂ and the higher valence edge in ZnSnAs₂"}, "standard_errors": {}, "definitions": {"valence_offset_eV": "The film's valence edge less the substrate's.", "conduction_offset_eV": "The film's conduction edge less the substrate's.", "work_of_separation_J_per_m2": "The energy to part the interface into two relaxed slabs, with the film still strained.", "shortest_distance_across_A": "The shortest distance between an atom of the substrate and one of the film.", "interface_dipole_eV": "How far joining raises the film's levels against the substrate's, from where a common vacuum level puts them."}, "search": ["the learned potential PET-MAD, with D3's dispersion, relaxed 32 placings, and has a work of separation of 1.79 J/m² for this one", "ZnSnP₂ ends, before relaxing and in one cell of its face, in ZnSnP₂, ZnSnP₂ at 2.1 Å", "ZnSnAs₂ ends, before relaxing and in one cell of its face, in ZnSnAs₂, ZnSnAs₂ at 2.2 Å"], "other_endings": [], "bonding": "shortest distance across 2.34 Å (Zn–P, the film's atom first); contacts within 1.17 times their covalent radii and 0.7 Å of both atoms' shortest: Zn–P 2.2 per nm² at 2.34 Å, As–Zn 2.2 per nm² at 2.45 Å, Sn–P 2.2 per nm² at 2.52 Å, As–Sn 2.2 per nm² at 2.59 Å", "structure": {"cell_A": [[6.906, 0.0, 0.0], [-2.315, 6.506, 0.0], [0.0, 0.0, 60.48]], "symbols": "P Zn Sn P P Zn Sn P P Zn Sn P P Zn Sn P P Zn Sn P P Zn Sn P P Zn Sn P P Zn Sn P P Zn Sn P P Zn Sn P P Zn Sn P P Zn Sn P As Zn Sn As As Zn Sn As As Zn Sn As As Zn Sn As As Zn Sn As As Zn Sn As As Zn Sn As As Zn Sn As As Zn Sn As As Zn Sn As As Zn Sn As", "substrate_atoms": 48, "positions_from_the_learned_potential_A": [[5.89, 0.79, 7.45], [-0.83, 3.08, 8.05], [1.4, 6.22, 8.01], [1.23, 3.89, 7.39], [4.52, 3.98, 9.54], [2.24, 3.29, 9.48], [-2.28, 6.5, 9.6], [2.36, 0.92, 9.71], [1.2, 4.12, 11.5], [1.15, 6.5, 11.62], [5.74, 3.24, 11.62], [5.72, 0.73, 11.7], [2.25, 0.74, 13.51], [0.0, 0.0, 13.6], [2.3, 3.25, 13.6], [4.65, 4.14, 13.69], [5.8, 0.88, 15.5], [-1.16, 3.25, 15.59], [3.45, 0.0, 15.59], [1.09, 4.0, 15.68], [4.55, 4.0, 17.49], [2.3, 3.25, 17.58], [0.0, 0.0, 17.58], [2.35, 0.88, 17.67], [1.19, 4.14, 19.48], [3.45, 0.0, 19.57], [-1.16, 3.25, 19.57], [5.7, 0.74, 19.66], [2.25, 0.74, 21.47], [0.0, 0.0, 21.56], [2.3, 3.25, 21.56], [4.65, 4.14, 21.65], [5.8, 0.88, 23.46], [-1.16, 3.25, 23.55], [3.45, 0.0, 23.55], [1.09, 4.0, 23.64], [4.54, 3.99, 25.45], [2.29, 3.25, 25.54], [-2.31, 6.51, 25.53], [2.35, 0.88, 25.63], [1.18, 4.14, 27.43], [1.14, 6.51, 27.53], [5.75, 3.25, 27.52], [5.7, 0.74, 27.61], [2.25, 0.75, 29.43], [-2.29, 6.49, 29.47], [2.28, 3.26, 29.51], [4.63, 4.14, 29.59], [5.87, 0.66, 53.01], [1.39, 6.28, 52.3], [-0.83, 3.13, 52.35], [1.37, 4.03, 53.09], [2.35, 0.95, 50.72], [2.15, 3.37, 50.84], [6.86, 0.03, 50.67], [4.48, 3.97, 50.5], [1.09, 4.01, 48.67], [5.7, 3.29, 48.49], [3.39, 0.07, 48.51], [5.82, 0.9, 48.42], [4.64, 4.17, 46.51], [6.85, 0.05, 46.41], [2.22, 3.32, 46.41], [2.23, 0.76, 46.3], [5.68, 0.76, 44.38], [3.39, 0.05, 44.28], [5.67, 3.32, 44.28], [1.19, 4.17, 44.18], [2.34, 0.92, 42.26], [2.24, 3.31, 42.15], [6.83, 0.06, 42.16], [4.53, 4.01, 42.05], [1.07, 4.01, 40.13], [5.69, 3.3, 40.03], [3.38, 0.06, 40.03], [5.8, 0.91, 39.93], [4.64, 4.17, 38.01], [6.85, 0.05, 37.9], [2.22, 3.32, 37.9], [2.23, 0.76, 37.8], [5.68, 0.75, 35.9], [3.4, 0.05, 35.79], [5.67, 3.31, 35.78], [1.18, 4.17, 35.69], [2.35, 0.91, 33.78], [2.23, 3.3, 33.68], [6.84, 0.06, 33.67], [4.52, 4.0, 33.55], [1.06, 3.99, 31.68], [5.67, 3.31, 31.52], [3.39, 0.05, 31.56], [5.81, 0.91, 31.45]], "relaxed_positions_A": [[5.89, 0.79, 7.45], [-0.83, 3.08, 8.05], [1.4, 6.22, 8.01], [1.23, 3.89, 7.39], [4.52, 3.98, 9.54], [2.24, 3.29, 9.48], [-2.28, 6.5, 9.6], [2.36, 0.92, 9.71], [1.2, 4.12, 11.5], [1.15, 6.5, 11.62], [5.74, 3.24, 11.62], [5.72, 0.73, 11.7], [2.25, 0.74, 13.51], [0.0, 0.0, 13.6], [2.3, 3.25, 13.6], [4.65, 4.14, 13.69], [5.8, 0.88, 15.5], [-1.16, 3.25, 15.59], [3.45, 0.0, 15.59], [1.09, 4.0, 15.68], [4.55, 4.0, 17.49], [2.3, 3.25, 17.58], [0.0, 0.0, 17.58], [2.35, 0.88, 17.67], [1.19, 4.14, 19.48], [3.45, 0.0, 19.57], [-1.16, 3.25, 19.57], [5.7, 0.74, 19.66], [2.25, 0.74, 21.47], [0.0, 0.0, 21.56], [2.3, 3.25, 21.56], [4.65, 4.14, 21.65], [5.8, 0.88, 23.46], [-1.16, 3.25, 23.55], [3.45, 0.0, 23.55], [1.09, 4.0, 23.64], [4.54, 3.99, 25.45], [2.29, 3.25, 25.54], [-2.31, 6.5, 25.54], [2.35, 0.89, 25.63], [1.19, 4.14, 27.43], [1.14, 6.51, 27.54], [5.75, 3.25, 27.53], [5.7, 0.74, 27.61], [2.25, 0.75, 29.43], [-2.29, 6.49, 29.47], [2.28, 3.26, 29.51], [4.63, 4.15, 29.59], [5.87, 0.65, 53.02], [1.4, 6.27, 52.32], [-0.83, 3.12, 52.36], [1.38, 4.02, 53.11], [2.36, 0.94, 50.73], [2.15, 3.36, 50.86], [6.86, 0.02, 50.69], [4.49, 3.96, 50.51], [1.09, 4.0, 48.69], [5.71, 3.29, 48.51], [3.4, 0.06, 48.53], [5.83, 0.9, 48.44], [4.64, 4.16, 46.53], [6.85, 0.05, 46.42], [2.23, 3.31, 46.43], [2.24, 0.75, 46.32], [5.69, 0.75, 44.4], [3.4, 0.04, 44.3], [5.68, 3.31, 44.3], [1.19, 4.16, 44.2], [2.35, 0.91, 42.27], [2.24, 3.3, 42.17], [6.84, 0.06, 42.17], [4.53, 4.0, 42.07], [1.08, 4.0, 40.15], [5.7, 3.3, 40.04], [3.38, 0.06, 40.05], [5.8, 0.91, 39.94], [4.64, 4.16, 38.02], [6.85, 0.05, 37.92], [2.23, 3.31, 37.92], [2.24, 0.75, 37.82], [5.69, 0.75, 35.9], [3.4, 0.05, 35.8], [5.68, 3.31, 35.8], [1.19, 4.16, 35.71], [2.35, 0.91, 33.78], [2.24, 3.3, 33.69], [6.84, 0.06, 33.69], [4.53, 4.0, 33.57], [1.06, 3.99, 31.68], [5.66, 3.31, 31.52], [3.4, 0.04, 31.56], [5.82, 0.9, 31.46]], "largest_force_eV_per_A": 0.014}, "run_times": ["structure search with the learned potential PET-MAD and D3 (92 atoms): 195 s on 16 vCPUs (AMD EPYC).", "r²SCAN+rVV10 potentials and edges of a bulk crystal in our DFT code, 2 runs (8 atoms): 6 to 7 s each on 16 vCPUs (AMD EPYC).", "HSE06 band edges of a bulk crystal in our DFT code, 2 runs (8 atoms): 9 s each on 16 vCPUs (AMD EPYC).", "r²SCAN+rVV10 relaxation of a slab in our DFT code, 3 runs (44 to 92 atoms): 68 to 177 s each on 16 vCPUs (AMD EPYC, Intel Xeon).", "r²SCAN+rVV10 single point of a slab in our DFT code, 3 runs (44 to 92 atoms): 24 to 109 s each on 16 vCPUs (AMD EPYC)."]}